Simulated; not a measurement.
{"formula": "Ba2WN3", "space_group": "P-1", "property": "Bader charges", "method": {"name": "r²SCAN, with Bader's analysis of the density", "program": "our DFT code", "known_error": "In our tests on over 100 crystals, our DFT code's and VASP's mean charges of an element differed by 0.01 e in the median, and by about 0.3 e at most, in perchlorates, where our DFT code's match a calculation with all the electrons."}, "notes": ["Sites are numbered by element in the order of the structure's list, and are given only where an element's atoms differ by 0.05 e or more.", "A Bader charge is not an oxidation state: in a salt it's usually smaller, and in an alloy it also counts how the atoms share the space.", "Our own script averages the atoms' charges, and gives any maximum of the density on a bond between two like atoms of a non-metal or metalloid to those atoms.", "The values leave out spin–orbit coupling."], "structure": {"cell": {"a": 6.198, "b": 6.434, "c": 7.248, "alpha": 72.55, "beta": 68, "gamma": 63.55}, "sites": [["Ba", "2i", 0.0787, 0.192, 0.1799], ["Ba", "2i", 0.3423, 0.57, 0.292], ["W", "2i", 0.3552, 0.0601, 0.6888], ["N", "2i", 0.1132, 0.3509, 0.75], ["N", "2i", 0.3178, 0.915, 0.496], ["N", "2i", 0.4099, 0.8373, 0.9103]], "relaxed_in": "r²SCAN", "starting_structure": "a guess, made by putting other elements into a known structure and scaling its cell"}, "values": {"mean_charges_e": {"Ba": 1.43, "W": 1.94, "N": -1.6}, "charges_of_unlike_sites_e": {"N1": -1.64, "N2": -1.59, "N3": -1.57}, "mean_basin_volumes_Å3": {"Ba": 25.5, "W": 13.9, "N": 17.8}}, "ground_state": {"method": "r²SCAN", "program": "our DFT code", "energy_above_hull_meV_per_atom": 1, "magnetic_order": "none"}, "notes_on_the_results": {"notes": ["The remaining notes are on the crystal's structure and ground state.", "At its size, the gap in r²SCAN is typically 20 to 40% too narrow, by our tests, and can be under half the real one."]}, "run_times": {"this_property": ["Our DFT code, r²SCAN single point with Bader charges (12 atoms, 180 k-points): 14 s on 16 vCPUs (AMD EPYC)."]}}